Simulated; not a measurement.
{"material": "P6₃/mmc Hf(0001) on C2/c Bi₂Se₃O₁₀(110)", "family": "metals on semiconductors and insulators", "design": {"substrate": "Bi2Se3O10", "film": "Hf", "fit": 1}, "method": "Our DFT code. r²SCAN+rVV10 with PAW at 480 eV and a dipole correction, on two stoichiometric slabs that meet at one interface, in vacuum. A metal's slab is about 12 Å thick, and another's about 18 to 22 Å, or less in the densest crystals. The learned potential PET-MAD, with D3, thins the strained film, relaxes each slab's far face, and searches the placings of a few stored endings. It moves a magnetic metal, and some other magnets, only as a whole, and those thin as a usual metal does. For up to three pairs of endings, DFT then relaxes up to 6 Å on each side of the interface, with the rest of the film rigid, and the same atoms of each slab alone. The values are those of the pair with the highest work of separation less the cost of its two cuts, which is the potential's less what the bare slabs gain in DFT. Band edges are the unstrained bulk crystals' in HSE06, plus spin–orbit shifts from r²SCAN in VASP where an element is as heavy as Cu (in a magnet, only with Se, Br, Te or I). They are lined up by the atoms' potentials in each slab's middle, and followed to the interface along any field there. Where a metal's carriers enter r²SCAN's own bands, they are read just behind the relaxed atoms. The crystals were relaxed once beforehand in VASP's r²SCAN+rVV10, and PET-MAD ranked their faces.", "check_against_measurements": {"summary": "The barriers were compared with published measurements on 249 pairs, whatever face was measured and with a pair's two barriers related by its measured gap, and were 0.45 eV off for electrons and 0.53 for holes (root mean square), with the largest misses on wide gaps. Their differences between two substrates under one metal beat predicting none, though for electrons only narrowly without the gaps of over 5 eV, but those between two metals on one substrate didn't: they were 0.44 eV off against 0.38, though 70% of those measured at 0.2 eV or more had the right sign. The works were compared with those of 62 pairs, mostly from liquid drops on ceramics or glass and then raised by 28% (the median by which the solid metals' calculated surface energies exceed their liquids' measured surface tensions), and were 0.76 J/m² too high on average, most of all on nitrides, SiC and diamond, and their differences were worse than predicting none (1.04 against 0.54 J/m²). The dipole is unchecked. Where two metals' barriers were calculated to differ by 0.65 eV or more, the measured difference was typically a third of that, so a ranking of metals is the calculation's, and may not hold in real contacts. The 25 electron barriers that were calculated at 0.6 eV or less, with 1.5 eV or more for holes, were 0.5 eV too low on average. About a fifth of the library was added after this comparison: most of its magnets, ordered alloys and semimetals, every crystal of over 24 atoms, and those with Pr, Nd or a noble gas. Eleven electron barriers with those metals, seven of them Cr's, were then 0.77 eV off, or 0.43 without Cr on BN, which was 2.2 eV too low. Three more were stopped unfinished.", "properties": {"electron barrier": {"bar": "missed, with an error in a change of substrate of 0.63 eV, against a bar of 0.40 and 1.31 for predicting no change", "least_change_taken_as_resolved": "0.65 eV"}, "hole barrier": {"bar": "missed, with an error in a change of substrate of 0.80 eV, against a bar of 0.40 and 1.71 for predicting no change", "least_change_taken_as_resolved": "0.8 eV"}}, "failed": {"a barrier's change between two metals on one substrate": "an error of 0.44 eV, against a bar of 0.40 and 0.38 for predicting no change", "work of separation": "an error in a change of 1.04 J/m², against a bar of 0.45 and 0.54 for predicting no change"}}, "known_limit": "Against measurements of liquid metals on crystals with a gap, this method's works of separation did worse than predicting no change. They are those of ideal, clean faces, and can be many times the measured ones, above all on diamond, SiC and nitrides. Our DFT code often warns that a k-mesh, which is shifted off Γ, lacks the crystal's symmetry. For 107 bulk crystals with that warning, the HSE06 gaps were within 0.1 eV of VASP's. Its effect on the slabs is untested.", "no_result": "In the learned potential PET-MAD the two crystals' atoms mix at once, so the search found no abrupt interface.", "run_times": ["r²SCAN+rVV10 potentials and edges of a bulk crystal in our DFT code (30 atoms): 12 s on 16 vCPUs (AMD EPYC).", "HSE06 band edges of a bulk crystal in our DFT code (30 atoms): 10 s on 60 vCPUs (AMD EPYC)."]}